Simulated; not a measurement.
{"formula": "Ba5Pu3O12", "space_group": "P-62m", "property": "band gap", "method": {"name": "HSE06, without phonons or spin–orbit coupling", "program": "dft"}, "notes": ["HSE06 exaggerates a metal's splitting of the spins, and can make a half-metal of one that really has no such gap, or no moments.", "The calculation keeps the crystal's symmetry, so it could miss a gap that needs orbitals or charges to order, or atoms to pair.", "The remaining notes are on the crystal's structure and ground state.", "A partly filled 5f shell has several states in r²SCAN, and a calculation can end in one that is up to 0.1 eV per atom above the lowest, with another gap and another ranking of the magnetic orders.", "r²SCAN can give a metal moments that are too large, or that the real one lacks, and can choose the wrong order."], "caution": "Some of these results are doubtful; see the notes after them.", "structure": {"cell": {"a": 10.666, "c": 3.631}, "sites": [["Ba", "2c", "1/3", "2/3", 0], ["Ba", "3f", 0.2776, 0, 0], ["Pu", "3g", 0.6542, 0, 0.5], ["O", "3f", 0.5274, 0, 0], ["O", "3f", 0.7828, 0, 0], ["O", "6k", 0.2192, 0.4419, 0.5]], "relaxed_in": "r²SCAN", "starting_structure": "a guess, made by putting other elements into another crystal's structure, and relaxing or resizing it with learned potentials"}, "values": {"band_gap_eV": 0.0, "gap_of_one_spin_eV": 4.41}, "ground_state": {"method": "r²SCAN", "program": "dft", "energy_above_hull_meV_per_atom": 8, "band_gap_eV": 0.0, "band_gap_with_spin_orbit_eV": 0.0, "magnetic_order": "ferromagnetic", "kind_of_order_is_decided_in_this_method": false}, "notes_on_the_results": {"notes": ["It is a half-metal in HSE06: the minority spin has a gap of 4.41 eV, with the Fermi level about 2.0 eV above the gap's lower edge.", "HSE06's state is the lower of two that were found with the d or f orbitals filled differently, by 3 meV per atom.", "In r²SCAN it is a half-metal too.", "The remaining notes are on the crystal's structure and ground state.", "The ground state's moments on plutonium are the spins alone, without the orbital moments that spin–orbit coupling brings. The real moments on plutonium, and their order, may be quite different, or they may vanish.", "The magnetic order is undecided, since the lowest states are too close to rank with confidence.", "A distortion to a lower symmetry strains the crystal by up to 0.4% and shifts atoms by up to 0.09 Å, which is averaged out in the structure that is given.", "r²SCAN puts the filled 5f levels of plutonium too high and the empty ones too low, which can close a gap, and then makes its magnetic order unreliable. Such salts are usually insulators, so the real crystal may well have a gap."], "on_the_method": {"known_error": "In our tests HSE06 and r²SCAN disagreed on which magnets are half-metals, as on Co₂MnSi and Co₂FeSi, and we have no test of one spin's gap against measurement."}}, "run_times": {"this_property": ["HSE06 single point with band energies, 2 runs (40 atoms, 10 k-points, bands at 12 k-points, spin-polarised): 2.9 to 6.1 h each on 32 vCPUs (Intel Xeon).", "PBEsol+U single point, 2 runs (40 atoms, 6 k-points, spin-polarised): 3.0 to 5.2 min each on 4 vCPUs (Intel Xeon).", "PBEsol+U single point (40 atoms, 6 k-points, spin-polarised): 2.0 min on 16 vCPUs (Intel Xeon).", "PBEsol+U search for the lowest filling of the orbitals (40 atoms, 6 k-points, spin-polarised, light settings): 13 min on 16 vCPUs (Intel Xeon).", "Together these used 292 vCPU-hours."]}}